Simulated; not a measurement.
{"property": "segregation of a dopant, solute or vacancy to a planar fault", "host": "CdTe", "host_structure": "zinc-blende", "fault": "coherent twin boundary on (1 1 1)", "guest": "In on a site of Cd, at a charge of +1", "series": ["Guests on sites of Cd at the coherent twin boundary on (1 1 1) in zinc-blende CdTe"], "definition": "A segregation energy is that of the cell with the guest at a site, less that with it at the reference, 9.0 Å from the fault's middle. A negative one means that the fault binds the guest. The twin is a rotated one, which keeps the crystal's polarity. The cell has a uniform background of opposite charge, and no free carriers. The record is for this charge alone, which needn't be the stable one. The fault is polar: in r²SCAN an electron's potential energy steps by +0.008 eV across it, as the height rises towards the cation face. So a positive guest lies 0.008 eV higher anywhere below the fault, until free carriers screen the step. Its energies are shifted to count from the crystal on the other side, with the repeated cell's own field taken out. Every method takes r²SCAN's step, so they agree more than they otherwise would.", "method": "r²SCAN, with plane waves and PAW, in a fixed periodic cell of 240 sites, in which the faults lie 19 Å apart and the guest 16.1 Å from its images. The learned potential PET-MAD, which knows no charge, relaxed 20 starts, with the guest or its neighbours pushed off each site. r²SCAN relaxed every atom, from each ideal site, shaken and without symmetry. The plane waves faded out smoothly about a cutoff of 390 eV, with Gaussian smearing of 0.01 eV, and energies are taken to zero width. The k-mesh was 2×2×1, shifted off Γ. The DFT code's search for lower electronic states ran on each final structure, and included magnetic ones. HSE06 and PBEsol repeated the main sites as single points on r²SCAN's structures, at 300 and 300 eV. The structures were scaled by 0.990 for PBEsol, which brings the pure host to that functional's own volume. There is no spin–orbit coupling, and no vibration or temperature. Neighbours are listed out to 3.46 Å, or to 1.22 times the nearest one's distance if that is more.", "known_errors": "No segregation energy has been checked against a measurement. Wider or longer cells moved ten guests' energies by 0.003 eV (3%) on average, and at most by 0.019. A search with about three times the starts, and harder shakes, changed one of 32 cases drawn at random by over 0.01 eV: an interstitial H, by 0.08. None of those guests had a lone pair.", "segregation_energy_on_the_site_nearest_the_fault's_middle_eV": {"r2SCAN": 0.006, "HSE06": 0.007, "PBEsol": 0.005}, "agreement": "Every method is within 0.01 of zero.", "lowest_site_near_the_fault": {"height_ang": 2.37, "segregation_energy_eV": {"r2SCAN": 0.001, "HSE06": 0.0, "PBEsol": 0.001}}, "sites": [{"height_ang": -1.42, "segregation_energy_eV": {"r2SCAN": 0.006, "HSE06": 0.007, "PBEsol": 0.005}, "r2SCAN": {"without_the_guest": {"stacking": "hexagonal", "neighbours_ang": "4 Te at 2.842", "bader_charge_e": 0.62}, "neighbours_ang": "4 Te at 2.830", "move_off_the_site_ang": 0.0, "bader_charge_e": 0.87, "gap_on_a_mesh_that_misses_the_band_edges_eV": 1.53}}, {"height_ang": 2.37, "segregation_energy_eV": {"r2SCAN": 0.001, "HSE06": 0.0, "PBEsol": 0.001}, "r2SCAN": {"without_the_guest": {"stacking": "cubic", "neighbours_ang": "4 Te at 2.840", "bader_charge_e": 0.62}, "neighbours_ang": "4 Te at 2.827", "move_off_the_site_ang": 0.0, "bader_charge_e": 0.87, "gap_on_a_mesh_that_misses_the_band_edges_eV": 1.53}}, {"height_ang": -5.21, "segregation_energy_eV": {"r2SCAN": 0.008}, "r2SCAN": {"without_the_guest": {"stacking": "cubic", "neighbours_ang": "4 Te at 2.840", "bader_charge_e": 0.62}, "neighbours_ang": "1 Te at 2.825, 3 Te at 2.830", "move_off_the_site_ang": 0.0, "bader_charge_e": 0.87, "gap_on_a_mesh_that_misses_the_band_edges_eV": 1.52}}, {"height_ang": 6.16, "segregation_energy_eV": {"r2SCAN": 0.0}, "r2SCAN": {"without_the_guest": {"stacking": "cubic", "neighbours_ang": "4 Te at 2.840", "bader_charge_e": 0.62}, "neighbours_ang": "4 Te at 2.829", "move_off_the_site_ang": 0.0, "bader_charge_e": 0.86, "gap_on_a_mesh_that_misses_the_band_edges_eV": 1.52}}, {"height_ang": -9.0, "role": "the reference", "stands_at_eV": 0.008, "r2SCAN": {"without_the_guest": {"stacking": "cubic", "neighbours_ang": "4 Te at 2.840", "bader_charge_e": 0.62}, "neighbours_ang": "4 Te at 2.829", "move_off_the_site_ang": 0.0, "bader_charge_e": 0.86, "gap_on_a_mesh_that_misses_the_band_edges_eV": 1.52}}], "clean_fault_r2SCAN": {"energy_mJ_per_m2": 4.6, "expansion_along_the_normal_ang": 0.01, "volume_for_each_site_ang3": 35.27}, "perfect_crystal_r2SCAN": {"space_group": "F-43m (216)", "unstrained_cell_to_which_the_indices_refer": {"a_ang": 6.558, "b_ang": 6.558, "c_ang": 6.558, "alpha": 90.0, "beta": 90.0, "gamma": 90.0}, "bulk_modulus_at_fixed_shape_and_sites_GPa": 40, "unstrained_gap_eV": 1.17}, "structures_r2SCAN": {"about": "The atoms are those nearest the guest, in Å from it, with z along the fault's normal.", "cell_ang": [[13.911, -8.031, 0.0], [0.0, 16.063, 0.0], [0.0, 0.0, 37.88]], "at_a_height_of_-1.42_ang": ["In 0.000 0.000 0.000", "Te 2.308 1.334 -0.950", "Te -0.002 -2.666 -0.950", "Te -0.001 0.001 2.831", "Te -2.309 1.333 -0.949", "Cd 2.364 -4.022 0.023", "Cd 4.666 -0.037 0.024", "Cd 2.301 4.062 0.024", "Cd -2.367 -4.024 0.025", "Cd -4.669 -0.036 0.024", "Cd -2.303 4.061 0.024", "Cd 2.361 1.365 3.798", "Cd -0.001 -2.727 3.798", "Cd -2.303 1.330 -3.846", "Cd 2.302 1.330 -3.849", "Cd -2.364 1.365 3.798", "Cd -0.001 -2.659 -3.849"], "at_the_reference": ["In 0.000 0.000 0.000", "Te -0.001 0.001 2.826", "Te 2.308 1.334 -0.949", "Te -0.001 -2.666 -0.949", "Te -2.309 1.334 -0.948", "Cd 4.666 -0.035 0.021", "Cd 2.363 -4.023 0.021", "Cd 2.302 4.060 0.021", "Cd -2.365 -4.023 0.022", "Cd -4.667 -0.035 0.022", "Cd -2.304 4.062 0.021", "Cd 2.362 -1.365 3.793", "Cd -2.365 -1.364 3.792", "Cd -0.001 2.730 3.793", "Cd -2.303 1.330 -3.845", "Cd -0.001 -2.658 -3.847", "Cd 2.301 1.330 -3.848"]}, "run_times": ["r²SCAN relaxation of the perfect crystal, in the DFT code (2 atoms): 9 s on 8 vCPUs (AMD EPYC).", "r²SCAN relaxation of a fault, with single points of it and of the perfect crystal, in the DFT code, 2 runs (20 to 36 atoms): 92 to 257 s each on 16 vCPUs (AMD EPYC).", "a search of a guest's sites and forms on the learned potential PET-MAD (240 atoms): 68 s on 16 vCPUs (Intel Xeon).", "r²SCAN runs of the wide cell without a guest, in the DFT code, 2 runs (240 atoms): 133 to 356 s each on 16 vCPUs (AMD EPYC, AMD EPYC 9755).", "r²SCAN relaxation and single point of a guest at one site, in the DFT code, 4 runs (240 atoms): 35 to 36 s each on one H100.", "r²SCAN relaxation and single point of a guest at one site, in the DFT code (240 atoms): 564 s on 32 vCPUs (AMD EPYC).", "HSE06 single points on r²SCAN's structures, in the DFT code (240 atoms): 164 s on one H100.", "PBEsol search for the perfect crystal's volume, in the DFT code (2 atoms): 4 s on 8 vCPUs (AMD EPYC).", "PBEsol single points on r²SCAN's structures, in the DFT code, 3 runs (240 atoms): 648 to 779 s each on 16 vCPUs (AMD EPYC 9755, Intel Xeon)."]}